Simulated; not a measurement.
{"formula": "Ca2MnN3", "space_group": "C2/c", "property": "band gap", "method": {"name": "HSE06, without phonons or spin–orbit coupling", "program": "dft", "known_error": "In our tests on 44 magnetic insulators of 3d metals, HSE06 missed the measured gap, mostly an edge of absorption, by 0.7 eV on average, and was usually too wide."}, "notes": ["Whether the gap is direct is judged in the zone of the magnetic cell, which is twice as large as the crystal's primitive cell and folds its bands.", "HSE06 can hold up moments and open a false gap in a compound that is really a metal, as many with one d electron or a mixed valence are.", "The remaining notes are on the crystal's structure and ground state.", "r²SCAN can choose the wrong magnetic order, or give one to a crystal that really has none."], "structure": {"cell": {"a": 5.395, "b": 10.339, "c": 11.547, "beta": 91.78}, "sites": [["Ca", "8f", 0.2395, 0.2012, 0.3535], ["Ca", "8f", 0.2414, 0.1107, 0.9236], ["Mn", "8f", 0.2416, 0.4984, 0.8379], ["N", "4e", 0, 0.4282, 0.25], ["N", "4e", 0, 0.9819, 0.25], ["N", "8f", 0.2085, 0.3345, 0.8664], ["N", "8f", 0.2355, 0.0935, 0.5393]], "relaxed_in": "r²SCAN", "starting_structure": "a guess, made by putting other elements into another crystal's structure, and relaxing or resizing it with learned potentials"}, "values": {"band_gap_eV": 1.78, "gap_type": "direct", "least_direct_gap_eV": 1.78}, "ground_state": {"method": "r²SCAN", "program": "dft", "energy_above_hull_meV_per_atom": 0, "band_gap_eV": 0.53, "magnetic_order": "antiferromagnetic"}, "run_times": {"this_property": ["HSE06 single point with band energies (48 atoms, 12 k-points, bands at 6 k-points, spin-polarised): 71 s on 32 vCPUs (AMD EPYC)."]}}